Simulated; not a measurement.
{"material": "P6₃/mmc K₃Bi(0001) on R-3c Al₂O₃(01-12)", "family": "junctions of semiconductors and insulators", "design": {"substrate": "Al2O3", "film": "K3Bi", "fit": 1}, "method": "One abrupt interface between two stoichiometric slabs in vacuum, at 0 K, with the film strained to the substrate. Indices are on the axes of each space group's standard setting. Each crystal was relaxed beforehand in r²SCAN+rVV10 in VASP. The learned potential PET-MAD ranked its faces and endings, and with D3 chose the arrangement, and but for magnetic metals and some other magnets set the film's thinning and inner displacements and each slab's far face, which DFT holds as they are. r²SCAN+rVV10 in our DFT code (PAW, 480 eV, dipole correction) relaxed up to 6 Å on each side of the interface, and the same atoms of each slab alone, for up to three pairs of endings. The values are those of the pair with the highest work of separation less the cost of its two cuts, which is the potential's less what the bare slabs gain in DFT. Band edges are those of the unstrained bulk crystals in HSE06, plus any spin–orbit shift, lined up by the atoms' potentials in each slab's middle, and followed to the interface along any field there. The spin–orbit shifts of K₃Bi are HSE06's own, on that build. They're how far the whole zone's edges move, against the mean potential, when the coupling is turned on.", "check_against_measurements": {"summary": "The valence offsets were compared with published measurements on 103 pairs, whatever face was measured, and the conduction offsets on 40, many of them derived from measured gaps. They were 0.91 and 0.93 eV off (root mean square). Half of the valence offsets were within 0.38 eV, but 19 missed by over 1 eV, and the worst by 3.9 eV. Sorted afterwards, those with a face that is said to be made neutral by a partly filled plane, or with a warning of a field, did no better than predicting no change, and those with a gap of over 6 eV were about 1.2 eV off. The work and the dipole are unchecked. About a fifth of the library was added after this comparison: most of its magnets, ordered alloys and semimetals, every crystal of over 24 atoms, and those with Pr, Nd or a noble gas.", "properties": {"valence offset": {"bar": "missed, with a mean error in a change of 0.92 eV, against a bar of 0.35 and 1.76 for predicting no change", "least_change_taken_as_resolved": "0.95 eV"}, "conduction offset": {"bar": "missed, with a mean error in a change of 0.70 eV, against a bar of 0.35 and 1.42 for predicting no change", "least_change_taken_as_resolved": "0.95 eV"}}}, "known_limit": "Our DFT code often warns that a k-mesh, which is shifted off Γ, lacks the crystal's symmetry. For 107 bulk crystals with that warning, the HSE06 gaps were within 0.1 eV of VASP's. Its effect on the slabs is untested.", "warnings": ["Nothing tests how far the two crystals would react in time, or whether this interface could be grown. Other faces, endings or oxygen contents can give very different values."], "caution": "Some of these results are doubtful; see the notes after them.", "substrate": {"formula": "Al2O3", "space_group": "R-3c", "lattice_lengths_A": [4.749, 4.749, 12.952], "face": "(01-12)", "cells_in_the_ending": 1, "outer_planes_before_relaxing": "O₂, Al₂ at 0.4 Å, O₂ at 1.1 Å, Al₂ at 1.8 Å", "on_the_relaxed_bare_face": "each element's outermost atom lies at a depth of 0.0 Å for O and 0.4 Å for Al", "hse06_gap_eV": 8.2, "r2scan_rvv10_gap_without_spin_orbit_coupling_eV": 7.18, "spin_orbit_coupling_included": false, "bare_ionisation_energy_eV": 8.26, "bare_electron_affinity_eV": 0.07}, "film": {"formula": "K3Bi", "space_group": "P6_3/mmc", "lattice_lengths_A": [6.129, 6.129, 10.856], "face": "(0001)", "cells_in_the_ending": 1, "outer_planes_before_relaxing": "K, KBi at 1.8 Å", "on_the_relaxed_bare_face": "each element's outermost atom lies at a depth of 0.0 Å for K and 1.8 Å for Bi", "note": "The lattice lengths are the unstrained crystal's, and the bare levels the strained film's.", "hse06_gap_eV": 0.06, "r2scan_rvv10_gap_without_spin_orbit_coupling_eV": 0.44, "spin_orbit_coupling_included": true, "bare_ionisation_energy_eV": 2.09, "bare_electron_affinity_eV": 2.03}, "fit": "3 cells of K₃Bi(0001) on 4 of Al₂O₃(01-12), with [01-10] along [01-1-1], in 97.2 Å² and 260 atoms; the film is strained by +3.3% and −3.6% in the plane and +0.3% along its normal", "values": {"valence_offset_eV": 4.65, "conduction_offset_eV": -3.48, "work_of_separation_J_per_m2": 0.42, "shortest_distance_across_A": 2.61, "interface_dipole_eV": -1.52, "alignment": "straddling (type I), with the lower conduction edge in K₃Bi and the higher valence edge in K₃Bi"}, "standard_errors": {}, "definitions": {"valence_offset_eV": "The film's valence edge less the substrate's.", "conduction_offset_eV": "The film's conduction edge less the substrate's.", "work_of_separation_J_per_m2": "The energy to part the interface into two relaxed slabs, with the film still strained.", "shortest_distance_across_A": "The shortest distance between an atom of the substrate and one of the film.", "interface_dipole_eV": "How far joining raises the film's levels against the substrate's, from where a common vacuum level puts them."}, "search": ["the learned potential PET-MAD, with D3's dispersion, relaxed 32 placings, and has a work of separation of 0.39 J/m² for this one", "Al₂O₃ ends, before relaxing and in one cell of its face, in O₂, Al₂ at 0.4 Å, O₂ at 1.1 Å, Al₂ at 1.8 Å", "K₃Bi ends, before relaxing and in one cell of its face, in K, KBi at 1.8 Å"], "other_endings": [], "bonding": "shortest distance across 2.61 Å (K–O, the film's atom first); contacts within 1.17 times their covalent radii and 0.7 Å of both atoms' shortest: K–O 6.2 per nm² at 2.61–2.76 Å, Bi–Al 1.0 per nm² at 2.97 Å, K–Al 4.1 per nm² at 3.25–3.29 Å", "structure": {"cell_A": [[0.0, 10.229, 0.0], [-9.498, -5.115, 0.0], [0.0, 0.0, 57.6]], "symbols": "O O Al Al O O Al Al O O O O Al Al O O Al Al O O O O Al Al O O Al Al O O O O Al Al O O Al Al O O O O Al Al O O Al Al O O O O Al Al O O Al Al O O O O Al Al O O Al Al O O O O Al Al O O Al Al O O O O Al Al O O Al Al O O O O Al Al O O Al Al O O O O Al Al O O Al Al O O O O Al Al O O Al Al O O O O Al Al O O Al Al O O O O Al Al O O Al Al O O O O Al Al O O Al Al O O O O Al Al O O Al Al O O O O Al Al O O Al Al O O O O Al Al O O Al Al O O O O Al Al O O Al Al O O O O Al Al O O Al Al O O K K Bi K K K Bi K K K Bi K K K Bi K K K Bi K K K Bi K K K Bi K K K Bi K K K Bi K K K Bi K K K Bi K K K Bi K K K Bi K K K Bi K K K Bi K", "substrate_atoms": 200, "positions_from_the_learned_potential_A": [[-1.61, 1.02, 6.84], [-0.77, 3.57, 6.84], [-0.13, 0.12, 7.25], [-2.24, 2.68, 7.25], [-3.3, 4.15, 7.76], [-3.82, 1.6, 7.76], [-2.39, 0.47, 8.53], [-4.73, 3.03, 8.53], [-0.73, 4.85, 8.98], [-1.64, 2.29, 8.98], [-4.01, 3.12, 10.26], [-3.11, 0.56, 10.26], [-2.37, 2.35, 10.64], [-0.0, 4.91, 10.64], [-0.92, 1.23, 11.35], [-1.45, 3.79, 11.35], [-4.75, 2.68, 12.06], [-2.37, 0.12, 12.06], [-3.1, 1.91, 12.41], [-4.02, 4.47, 12.41], [-1.65, 0.21, 13.76], [-0.73, 2.76, 13.76], [-0.0, 4.55, 14.12], [-2.37, 2.0, 14.12], [-3.29, 3.44, 14.82], [-3.83, 0.88, 14.82], [-2.37, 4.88, 15.53], [-4.75, 2.32, 15.53], [-0.73, 4.11, 15.89], [-1.65, 1.56, 15.89], [-4.02, 2.41, 17.23], [-3.1, 4.97, 17.23], [-2.37, 1.64, 17.59], [-0.0, 4.2, 17.59], [-0.92, 0.52, 18.3], [-1.45, 3.08, 18.3], [-4.75, 1.97, 18.97], [-2.37, 4.53, 18.98], [-3.11, 1.2, 19.4], [-4.01, 3.76, 19.39], [-1.64, 4.59, 20.67], [-0.73, 2.03, 20.68], [-9.49, -1.29, 21.09], [-2.38, 1.28, 21.1], [-3.3, 2.71, 21.88], [-3.83, 0.15, 21.89], [-2.26, 4.19, 22.36], [-4.87, 1.65, 22.35], [-0.78, 3.31, 22.82], [-1.62, 0.73, 22.8], [-1.61, 6.13, 6.84], [-0.77, 8.69, 6.84], [-0.13, 5.24, 7.25], [-2.24, 7.79, 7.25], [-3.3, -0.96, 7.76], [-3.82, 6.71, 7.76], [-2.39, 5.59, 8.53], [-4.73, -2.08, 8.53], [-0.73, -0.27, 8.98], [-1.64, 7.41, 8.98], [-4.01, -2.0, 10.26], [-3.11, 5.68, 10.26], [-2.37, 7.46, 10.64], [-0.0, 10.02, 10.64], [-0.92, 6.35, 11.35], [-1.45, 8.91, 11.35], [-4.75, -2.44, 12.06], [-2.37, 5.23, 12.06], [-3.1, 7.02, 12.41], [-4.02, -0.65, 12.41], [-1.65, 5.32, 13.76], [-0.73, 7.88, 13.76], [-0.0, 9.67, 14.12], [-2.37, 7.11, 14.12], [-3.29, -1.68, 14.82], [-3.83, 6.0, 14.82], [-2.37, -0.23, 15.53], [-4.75, 7.44, 15.53], [-0.73, 9.23, 15.89], [-1.65, 6.67, 15.89], [-4.02, 7.53, 17.23], [-3.1, -0.15, 17.23], [-2.37, 6.76, 17.59], [-0.0, 9.32, 17.59], [-0.92, 5.64, 18.3], [-1.45, 8.19, 18.3], [-4.75, 7.08, 18.99], [-2.37, -0.59, 18.98], [-3.12, 6.31, 19.4], [-4.01, -1.36, 19.4], [-1.64, -0.54, 20.66], [-0.74, 7.15, 20.67], [-9.48, 3.85, 21.09], [-2.4, 6.4, 21.1], [-3.3, 7.83, 21.91], [-3.81, 5.27, 21.9], [-2.24, -0.93, 22.37], [-4.86, 6.75, 22.46], [-0.77, 8.41, 22.83], [-1.58, 5.84, 22.84], [-6.36, 6.13, 6.84], [-5.51, -1.54, 6.84], [-4.88, 5.24, 7.25], [-6.99, -2.43, 7.25], [-8.05, -0.96, 7.76], [-8.57, -3.52, 7.76], [-7.14, 5.59, 8.53], [-9.48, -2.08, 8.53], [-5.48, -0.27, 8.98], [-6.39, -2.82, 8.98], [-8.76, -2.0, 10.26], [-7.86, 5.68, 10.26], [-7.12, -2.77, 10.64], [-4.75, -0.21, 10.64], [-5.67, 6.35, 11.35], [-6.2, -1.32, 11.35], [-9.5, -2.44, 12.06], [-7.12, 5.23, 12.06], [-7.85, -3.21, 12.41], [-8.77, -0.65, 12.41], [-6.4, 5.32, 13.76], [-5.48, -2.35, 13.76], [-4.75, -0.56, 14.12], [-7.12, -3.12, 14.12], [-8.04, -1.68, 14.82], [-8.58, -4.23, 14.82], [-7.12, -0.23, 15.53], [-9.5, -2.79, 15.53], [-5.48, -1.0, 15.89], [-6.4, 6.67, 15.89], [-8.77, -2.7, 17.23], [-7.85, -0.15, 17.23], [-7.12, -3.47, 17.59], [-4.75, -0.91, 17.59], [-5.67, 5.64, 18.3], [-6.2, -2.04, 18.3], [-0.0, 1.97, 18.99], [-7.12, -0.59, 18.97], [-7.86, -3.91, 19.4], [-8.76, -1.36, 19.4], [-6.39, -0.54, 20.66], [-5.47, 7.14, 20.7], [-4.73, -1.29, 21.09], [-7.14, -3.83, 21.1], [-8.05, -2.41, 21.91], [-8.57, 5.27, 21.91], [-7.0, -0.93, 22.36], [-0.14, 1.63, 22.43], [-5.53, -1.81, 22.84], [-6.36, 5.84, 22.84], [-6.36, 1.02, 6.84], [-5.51, 3.57, 6.84], [-4.88, 0.12, 7.25], [-6.99, 2.68, 7.25], [-8.05, 4.15, 7.76], [-8.57, 1.6, 7.76], [-7.14, 0.47, 8.53], [-9.48, 3.03, 8.53], [-5.48, 4.85, 8.98], [-6.39, 2.29, 8.98], [-8.76, 3.12, 10.26], [-7.86, 0.56, 10.26], [-7.12, 2.35, 10.64], [-4.75, 4.91, 10.64], [-5.67, 1.23, 11.35], [-6.2, 3.79, 11.35], [-9.5, 2.68, 12.06], [-7.12, 0.12, 12.06], [-7.85, 1.91, 12.41], [-8.77, 4.47, 12.41], [-6.4, 0.21, 13.76], [-5.48, 2.76, 13.76], [-4.75, 4.55, 14.12], [-7.12, 2.0, 14.12], [-8.04, 3.44, 14.82], [-8.58, 0.88, 14.82], [-7.12, 4.88, 15.53], [-9.5, 2.32, 15.53], [-5.48, 4.11, 15.89], [-6.4, 1.56, 15.89], [-8.77, 2.41, 17.23], [-7.85, 4.97, 17.23], [-7.12, 1.64, 17.59], [-4.75, 4.2, 17.59], [-5.67, 0.52, 18.3], [-6.2, 3.08, 18.3], [-0.0, 7.08, 18.98], [-7.12, 4.53, 18.98], [-7.87, 1.2, 19.4], [-8.75, 3.76, 19.4], [-6.39, 4.6, 20.67], [-5.49, 2.03, 20.65], [-4.73, 3.85, 21.09], [-7.13, 1.28, 21.09], [-8.05, 2.7, 21.88], [-8.56, 0.15, 21.89], [-7.0, 4.17, 22.36], [-0.12, 6.75, 22.36], [-5.52, 3.3, 22.79], [-6.33, 0.73, 22.81], [-7.14, 5.13, 50.76], [-0.8, 8.6, 48.9], [-0.81, 1.83, 48.98], [-7.14, 5.17, 47.09], [-0.81, 1.71, 45.28], [-0.81, 8.53, 43.46], [-7.14, 5.08, 43.46], [-0.81, 1.71, 41.64], [-7.14, 5.14, 39.84], [-0.81, 8.55, 38.02], [-0.81, 1.78, 38.02], [-7.14, 5.14, 36.2], [-0.81, 1.71, 34.4], [-0.81, 8.53, 32.57], [-7.14, 5.08, 32.57], [-0.81, 1.71, 30.75], [-7.41, 4.9, 28.9], [-0.79, 8.72, 25.86], [-0.66, 1.78, 27.26], [-6.87, 5.76, 25.47], [-0.81, 5.13, 50.76], [-3.97, 3.48, 48.9], [-3.97, 6.95, 48.98], [-0.81, 5.17, 47.09], [-3.98, 6.83, 45.28], [-3.98, 3.42, 43.46], [-0.81, 5.08, 43.46], [-3.98, 6.83, 41.64], [-0.81, 5.14, 39.84], [-3.98, 3.44, 38.02], [-3.98, 6.89, 38.02], [-0.81, 5.14, 36.2], [-3.98, 6.83, 34.4], [-3.98, 3.42, 32.57], [-0.81, 5.08, 32.57], [-3.98, 6.83, 30.75], [-0.95, 5.49, 28.78], [-4.0, 3.39, 26.83], [-3.95, 6.95, 27.08], [-0.44, 4.71, 25.24], [-3.97, 0.02, 50.76], [-7.13, -1.63, 48.9], [-7.14, 1.83, 48.98], [-3.98, 0.06, 47.09], [-7.14, 1.71, 45.28], [-7.14, -1.7, 43.46], [-3.98, -0.04, 43.46], [-7.14, 1.71, 41.64], [-3.98, 0.03, 39.84], [-7.15, -1.68, 38.02], [-7.14, 1.78, 38.02], [-3.98, 0.03, 36.2], [-7.14, 1.71, 34.4], [-7.14, -1.7, 32.57], [-3.98, -0.04, 32.57], [-7.14, 1.71, 30.75], [-3.56, -0.01, 28.75], [-7.13, -1.63, 28.07], [-7.26, 1.77, 27.2], [-5.0, -0.36, 25.16]], "relaxed_positions_A": [[-1.61, 1.02, 6.84], [-0.77, 3.57, 6.84], [-0.13, 0.12, 7.25], [-2.24, 2.68, 7.25], [-3.3, 4.15, 7.76], [-3.82, 1.6, 7.76], [-2.39, 0.47, 8.53], [-4.73, 3.03, 8.53], [-0.73, 4.85, 8.98], [-1.64, 2.29, 8.98], [-4.01, 3.12, 10.26], [-3.11, 0.56, 10.26], [-2.37, 2.35, 10.64], [-0.0, 4.91, 10.64], [-0.92, 1.23, 11.35], [-1.45, 3.79, 11.35], [-4.75, 2.68, 12.06], [-2.37, 0.12, 12.06], [-3.1, 1.91, 12.41], [-4.02, 4.47, 12.41], [-1.65, 0.21, 13.76], [-0.73, 2.76, 13.76], [0.0, 4.55, 14.12], [-2.37, 2.0, 14.12], [-3.29, 3.44, 14.82], [-3.83, 0.88, 14.82], [-2.37, 4.88, 15.53], [-4.75, 2.32, 15.53], [-0.73, 4.11, 15.89], [-1.65, 1.56, 15.89], [-4.02, 2.41, 17.23], [-3.1, 4.97, 17.23], [-2.37, 1.64, 17.59], [0.0, 4.2, 17.59], [-0.92, 0.53, 18.29], [-1.45, 3.08, 18.29], [-4.75, 1.97, 18.98], [-2.37, 4.53, 18.99], [-3.11, 1.2, 19.39], [-4.01, 3.76, 19.39], [-1.64, 4.57, 20.66], [-0.73, 2.02, 20.67], [-9.5, -1.29, 21.09], [-2.39, 1.26, 21.1], [-3.31, 2.7, 21.85], [-3.84, 0.14, 21.89], [-2.27, 4.2, 22.37], [-4.88, 1.64, 22.31], [-0.78, 3.31, 22.81], [-1.62, 0.73, 22.8], [-1.61, 6.13, 6.84], [-0.77, 8.69, 6.84], [-0.13, 5.24, 7.25], [-2.24, 7.79, 7.25], [-3.3, -0.96, 7.76], [-3.82, 6.71, 7.76], [-2.39, 5.59, 8.53], [-4.73, -2.08, 8.53], [-0.73, -0.27, 8.98], [-1.64, 7.41, 8.98], [-4.01, -2.0, 10.26], [-3.11, 5.68, 10.26], [-2.37, 7.46, 10.64], [-0.0, 10.02, 10.64], [-0.92, 6.35, 11.35], [-1.45, 8.91, 11.35], [-4.75, -2.44, 12.06], [-2.37, 5.23, 12.06], [-3.1, 7.02, 12.41], [-4.02, -0.65, 12.41], [-1.65, 5.32, 13.76], [-0.73, 7.88, 13.76], [0.0, 9.67, 14.12], [-2.37, 7.11, 14.12], [-3.29, -1.68, 14.82], [-3.83, 6.0, 14.82], [-2.37, -0.23, 15.53], [-4.75, 7.44, 15.53], [-0.73, 9.23, 15.89], [-1.65, 6.67, 15.89], [-4.02, 7.53, 17.23], [-3.1, -0.15, 17.23], [-2.37, 6.76, 17.59], [0.0, 9.32, 17.59], [-0.92, 5.64, 18.28], [-1.45, 8.2, 18.28], [-4.75, 7.08, 19.0], [-2.38, -0.6, 18.99], [-3.11, 6.31, 19.39], [-4.01, -1.36, 19.39], [-1.64, -0.54, 20.66], [-0.75, 7.15, 20.66], [-9.48, 3.85, 21.09], [-2.44, 6.41, 21.13], [-3.3, 7.84, 21.93], [-3.79, 5.27, 21.92], [-2.25, -0.93, 22.38], [-4.77, 6.73, 22.97], [-0.75, 8.42, 22.82], [-1.55, 5.84, 22.81], [-6.36, 6.13, 6.84], [-5.51, -1.54, 6.84], [-4.88, 5.24, 7.25], [-6.99, -2.43, 7.25], [-8.05, -0.96, 7.76], [-8.57, -3.52, 7.76], [-7.14, 5.59, 8.53], [-9.48, -2.08, 8.53], [-5.48, -0.27, 8.98], [-6.39, -2.82, 8.98], [-8.76, -2.0, 10.26], [-7.86, 5.68, 10.26], [-7.12, -2.77, 10.64], [-4.75, -0.21, 10.64], [-5.67, 6.35, 11.35], [-6.2, -1.32, 11.35], [-9.5, -2.44, 12.06], [-7.12, 5.23, 12.06], [-7.85, -3.21, 12.41], [-8.77, -0.65, 12.41], [-6.4, 5.32, 13.76], [-5.48, -2.35, 13.76], [-4.75, -0.56, 14.12], [-7.12, -3.12, 14.12], [-8.04, -1.68, 14.82], [-8.58, -4.23, 14.82], [-7.12, -0.23, 15.53], [-9.5, -2.79, 15.53], [-5.48, -1.0, 15.89], [-6.4, 6.67, 15.89], [-8.77, -2.7, 17.23], [-7.85, -0.15, 17.23], [-7.12, -3.47, 17.59], [-4.75, -0.91, 17.59], [-5.67, 5.64, 18.28], [-6.2, -2.03, 18.26], [0.01, 1.96, 19.0], [-7.12, -0.6, 18.98], [-7.85, -3.92, 19.4], [-8.76, -1.36, 19.39], [-6.39, -0.54, 20.65], [-5.47, 7.16, 20.65], [-4.75, -1.4, 21.13], [-7.04, -3.8, 21.14], [-8.06, -2.4, 21.89], [-8.56, 5.26, 21.9], [-7.02, -0.92, 22.34], [-0.13, 1.62, 22.41], [-5.57, -1.81, 22.84], [-6.36, 5.84, 22.85], [-6.36, 1.02, 6.84], [-5.51, 3.57, 6.84], [-4.88, 0.12, 7.25], [-6.99, 2.68, 7.25], [-8.05, 4.15, 7.76], [-8.57, 1.6, 7.76], [-7.14, 0.47, 8.53], [-9.48, 3.03, 8.53], [-5.48, 4.85, 8.98], [-6.39, 2.29, 8.98], [-8.76, 3.12, 10.26], [-7.86, 0.56, 10.26], [-7.12, 2.35, 10.64], [-4.75, 4.91, 10.64], [-5.67, 1.23, 11.35], [-6.2, 3.79, 11.35], [-9.5, 2.68, 12.06], [-7.12, 0.12, 12.06], [-7.85, 1.91, 12.41], [-8.77, 4.47, 12.41], [-6.4, 0.21, 13.76], [-5.48, 2.76, 13.76], [-4.75, 4.55, 14.12], [-7.12, 2.0, 14.12], [-8.04, 3.44, 14.82], [-8.58, 0.88, 14.82], [-7.12, 4.88, 15.53], [-9.5, 2.32, 15.53], [-5.48, 4.11, 15.89], [-6.4, 1.56, 15.89], [-8.77, 2.41, 17.23], [-7.85, 4.97, 17.23], [-7.12, 1.64, 17.59], [-4.75, 4.2, 17.59], [-5.67, 0.53, 18.28], [-6.21, 3.09, 18.28], [-0.01, 7.08, 18.99], [-7.12, 4.54, 18.99], [-7.87, 1.19, 19.38], [-8.76, 3.76, 19.39], [-6.37, 4.6, 20.66], [-5.5, 2.03, 20.63], [-4.72, 3.89, 21.1], [-7.13, 1.27, 21.07], [-8.05, 2.7, 21.84], [-8.57, 0.15, 21.87], [-6.99, 4.17, 22.35], [-0.11, 6.76, 22.35], [-5.51, 3.3, 22.79], [-6.34, 0.74, 22.78], [-7.21, 5.04, 50.45], [-0.87, 8.5, 48.59], [-0.87, 1.74, 48.66], [-7.21, 5.08, 46.77], [-0.88, 1.62, 44.97], [-0.88, 8.44, 43.15], [-7.21, 4.98, 43.15], [-0.88, 1.62, 41.33], [-7.21, 5.05, 39.53], [-0.88, 8.46, 37.7], [-0.88, 1.69, 37.7], [-7.21, 5.05, 35.88], [-0.88, 1.62, 34.08], [-0.88, 8.44, 32.26], [-7.21, 4.98, 32.26], [-0.88, 1.62, 30.44], [-7.73, 4.7, 28.69], [-0.83, 8.67, 25.53], [-0.74, 1.74, 27.0], [-7.17, 5.57, 25.32], [-0.87, 5.04, 50.45], [-4.04, 3.39, 48.59], [-4.04, 6.85, 48.66], [-0.88, 5.08, 46.77], [-4.05, 6.73, 44.97], [-4.05, 3.32, 43.15], [-0.88, 4.98, 43.15], [-4.05, 6.73, 41.33], [-0.88, 5.05, 39.53], [-4.05, 3.34, 37.7], [-4.05, 6.8, 37.7], [-0.88, 5.05, 35.88], [-4.05, 6.73, 34.08], [-4.05, 3.32, 32.26], [-0.88, 4.98, 32.26], [-4.05, 6.73, 30.44], [-0.96, 5.31, 28.49], [-4.1, 3.3, 26.28], [-3.89, 6.78, 25.81], [-0.43, 4.68, 25.05], [-4.04, -0.08, 50.45], [-7.2, -1.72, 48.59], [-7.21, 1.74, 48.66], [-4.05, -0.04, 46.77], [-7.21, 1.62, 44.97], [-7.21, -1.79, 43.15], [-4.05, -0.13, 43.15], [-7.21, 1.62, 41.33], [-4.05, -0.07, 39.53], [-7.21, -1.77, 37.7], [-7.21, 1.69, 37.7], [-4.05, -0.07, 35.88], [-7.21, 1.62, 34.08], [-7.21, -1.79, 32.26], [-4.05, -0.13, 32.26], [-7.21, 1.62, 30.44], [-3.61, -0.01, 28.41], [-7.14, -1.74, 27.74], [-7.37, 1.69, 26.88], [-5.09, -0.28, 24.92]], "largest_force_eV_per_A": 0.079}, "notes_on_the_results": {"warnings": ["Spin–orbit coupling may close or invert K₃Bi's gap, so its edges may be out by a few tenths of an eV.", "The joined cell has rearranged, moving an atom of K in K₃Bi by 1.3 Å, and another search could end elsewhere.", "The comparison with measurements had no search of the whole zone, and took every spin–orbit shift from r²SCAN, so it doesn't test how the edges of K₃Bi are found here."]}, "run_times": ["structure search with the learned potential PET-MAD and D3 (260 atoms): 930 s on 16 vCPUs (AMD EPYC).", "r²SCAN+rVV10 potentials and edges of a bulk crystal in our DFT code, 2 runs (8 to 10 atoms): 8 s each on 16 vCPUs (AMD EPYC).", "HSE06 band edges of a bulk crystal in our DFT code, 2 runs (8 to 10 atoms): 17 to 20 s each on 16 vCPUs (AMD EPYC, Intel Xeon).", "r²SCAN+rVV10 relaxation of a slab in our DFT code, 3 runs (60 to 260 atoms): 55 to 2,563 s each on 16 vCPUs (AMD EPYC).", "r²SCAN+rVV10 single point of a slab in our DFT code, 3 runs (60 to 260 atoms): 66 to 397 s each on 16 vCPUs (AMD EPYC).", "HSE06 band edges of Al₂O₃, at listed points and over the zone, in our DFT code (10 atoms): 9 s on 16 vCPUs (AMD EPYC).", "HSE06 band edges of K₃Bi, at listed points and over the zone, in our DFT code (8 atoms): 13 s on 16 vCPUs (Intel Xeon).", "HSE06 band edges of K₃Bi over the zone, without and with spin–orbit coupling, each started from r²SCAN, in our DFT code (8 atoms): 55 s on 16 vCPUs (Intel Xeon)."]}